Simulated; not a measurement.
{"property": "nucleation of a metal on a surface: a small cluster, flat against heaped", "metal": "Mg", "atoms": 2, "substrate": "bare MgO(100)", "series": ["Mg clusters on bare MgO(100), by the number of atoms", "Clusters of 2 atoms on bare MgO(100), by the metal", "Clusters of 2 Mg atoms, by the substrate"], "slab": "The slab was cut from the bulk crystal, with 3 planes, of which the lowest is held. Its back is bare and relaxed. Its cell has 96 atoms.", "method": "Plane-wave PAW DFT, with a dipole correction, a 2×2 k-mesh shifted off Γ and 0.03 eV of Gaussian smearing, from which the energies are extrapolated to none. r²SCAN+rVV10 (cutoff 570 eV) chose the structures. PBEsol (510 eV) and rev-vdW-DF2 (510 eV) relaxed those again wherever they give a value, with no wider search. All are on r²SCAN+rVV10's lattice. HSE06+D3(BJ) (510 eV) gives single points on r²SCAN+rVV10's structures. In the DFT code each final energy had a search for lower electronic states with collinear spins, which doesn't try every magnetic order. There is no spin–orbit, zero-point or thermal term, and no vibrations were calculated. The free atom is in each method's lowest state, which needn't be the real atom's.", "search": "The learned potentials PET-MAD-S v1.6.0 and PET-OMat-S v1.0.0 (with D3) and a third one relaxed 350 random, grown and altered starts, and any that split or came within 4.3 Å of its periodic image was dropped. r²SCAN+rVV10 at 450 eV on a 1×1 k-mesh shifted off Γ began to relax 12 of their low structures, and went on with 6, of which 2 had the full settings. A potential also chose some of the relaxations' steps, but every structure here ends on DFT's own forces (at most 0.06 eV/Å, or 0.08 in the other relaxed methods).", "definitions": "A cluster is heaped if an atom sits on top of others, or stands over 1.2 Å above one and clearly further from the slab, so an upright one counts. Any other is called flat, and can be tilted, puckered or even three-dimensional. Either may be a saddle. One under which a bond of the slab has parted counts apart, as reacted. Reactions, alloying and defects weren't searched for. But for their difference, the energies are of the lower of flat and heaped, and a positive binding is a gain.", "known_errors": "This method missed our own marks against measurements. In r²SCAN+rVV10, dimers' binding on metals had a median error of 47% (0.09 eV; always guessing the measured median gives 34%), too strong in 6 of 14, with the right sign in 10 of 11 changes over 0.1 eV. Lone atoms' binding, nearly all on metals, had a median error of 26% (0.53 eV; always guessing the measured median gives 15%), too strong in 21 of 26, with the right sign in 48 of 62 changes over 0.1 eV. Whether the flat cluster of six is the lower gave the observed wetting in 50 of 59 pairs, and wrongly said 'wets' in 9 and 'does not wet' in 0, while guessing that metals alone are wetted gets 50. No nitride, silica or passivated face was among these. A search of twice the effort from another seed, on 25 random pairs of this sort, ended over 0.1 eV lower for 8 of 129 structures and as much higher for 1 (by at most 1.2 eV, or 11% of that one's binding against free atoms). It found 6 forms that the first hadn't, and missed 3. With a denser mesh (and a metal one layer thicker) or a wider sheet, the binding per atom of 12 clusters of four against free atoms moved by at most 0.09 eV (2%). Heaped less flat moved by at most 0.11 eV (10% of its mean size), but for one case whose new search missed the lowest heap, by 2.0 eV.", "energies_eV": {"binding per atom, against lone adatoms": {"r²SCAN+rVV10": 0.03, "PBEsol": 0.05, "rev-vdW-DF2": 0.0, "HSE06+D3(BJ)": 0.02}, "binding of the last atom, against a lone adatom": {"r²SCAN+rVV10": 0.05, "PBEsol": 0.09, "rev-vdW-DF2": -0.01, "HSE06+D3(BJ)": 0.04}, "energy per atom over the bulk metal": {"r²SCAN+rVV10": 1.24, "PBEsol": 1.2, "rev-vdW-DF2": 1.01}, "binding per atom, against free atoms": {"r²SCAN+rVV10": 0.58, "PBEsol": 0.51, "rev-vdW-DF2": 0.36, "HSE06+D3(BJ)": 0.65}}, "agreement_on_the_sign": {"binding per atom, against lone adatoms": "too close to tell, as a value is within 0.04 eV of zero"}, "forms_not_found": {"heaped": "Of the heaped structures that r²SCAN+rVV10 followed, 4 became flat."}, "structures_in_r²SCAN+rVV10": {"surface_cell_ang": [[11.87, 0.0], [0.0, 11.87]], "flat": {"shape": "a line", "raised_atoms": 0, "distances_between_neighbours_ang": [3.17], "each_atom's_nearest_in_the_slab_ang": ["O 2.15", "O 2.13"], "heights_over_the_clean_slab's_highest_atom_but_H_ang": [2.28, 2.27], "largest_move_of_a_slab_atom_but_H_ang": 0.15, "bader_charge_e": 0.37, "atoms'_Hirshfeld_moments_muB": [0.2, -0.2], "moment_of_the_cell_muB": 0.0, "highest_filled_and_lowest_empty_level_on_the_mesh_from_the_vacuum_eV": [-3.66, -2.49], "binding_within_the_cluster_lifted_off_and_frozen_eV": 0.09, "binding_of_that_frozen_cluster_to_the_slab_eV": 1.06, "distance_to_its_periodic_image_ang": 8.7, "atoms_from_its_middle_ang": ["Mg -1.58 0.00 0.01", "Mg 1.58 0.00 -0.01"], "nearest_slab_atoms_ang": ["O 1.49 0.00 -2.13", "O -1.49 0.00 -2.14", "Mg 3.02 1.52 -2.30", "Mg 3.02 -1.52 -2.30", "Mg -3.02 -1.52 -2.30", "Mg -3.02 1.52 -2.30", "Mg 0.00 1.55 -2.30", "Mg 0.00 -1.55 -2.30"]}}, "states_in_HSE06+D3(BJ)": {"flat": {"moment_of_the_cell_muB": 0.0, "highest_filled_and_lowest_empty_level_on_the_mesh_from_the_vacuum_eV": [-3.71, -2.26]}, "clean slab": {"band_edges_from_the_vacuum_on_a_2x2_mesh_through_Gamma_eV": [-6.11, -1.22]}}, "lone_adatom": {"binding_against_the_free_atom_eV": {"r²SCAN+rVV10": 0.55, "PBEsol": 0.47, "rev-vdW-DF2": 0.37, "HSE06+D3(BJ)": 0.62}, "in_r²SCAN+rVV10": {"each_atom's_nearest_in_the_slab_ang": ["O 2.09"], "heights_over_the_clean_slab's_highest_atom_but_H_ang": [2.28], "largest_move_of_a_slab_atom_but_H_ang": 0.2, "bader_charge_e": 0.21, "atoms'_Hirshfeld_moments_muB": [0.0], "moment_of_the_cell_muB": 0.0, "highest_filled_and_lowest_empty_level_on_the_mesh_from_the_vacuum_eV": [-4.01, -1.87]}}, "free_atom's_unpaired_electrons": {"r²SCAN+rVV10": 0.0, "PBEsol": 0.0, "rev-vdW-DF2": 0.0, "HSE06+D3(BJ)": 0.0}, "bulk_metal_cohesive_energy_eV": {"r²SCAN+rVV10": 1.82, "PBEsol": 1.72, "rev-vdW-DF2": 1.37}, "clean_slab_in_r²SCAN+rVV10": {"band_edges_from_the_vacuum_on_a_2x2_mesh_through_Gamma_eV": [-5.46, -1.36]}, "run_times": ["relaxations with a learned potential, and not DFT, 4 runs (97 to 98 atoms): 1 to 12 s each on one shared H100.", "search for a cluster's structures on the learned potential PET-MAD-S v1.6.0, 2 runs (97 to 98 atoms): 104 to 199 s each on 8 vCPUs (AMD EPYC, Intel Xeon).", "search for a cluster's structures on the learned potential PET-OMat-S v1.0.0, 2 runs (97 to 98 atoms): 146 to 217 s each on 8 vCPUs (AMD EPYC, Intel Xeon).", "r²SCAN+rVV10 points of a first look at a cluster, in the DFT code, 6 runs (97 to 98 atoms): 9 to 16 s each on one H100.", "r²SCAN+rVV10 points of a first look at a cluster (first steps chosen on PET-MAD-S v1.6.0, corrected to them), in the DFT code, 6 runs (97 to 98 atoms): 16 to 29 s each on one H100.", "r²SCAN+rVV10 points of a first look at a cluster (first steps chosen on PET-OMat-S v1.0.0, corrected to them), in the DFT code, 6 runs (97 to 98 atoms): 16 to 26 s each on one H100.", "r²SCAN+rVV10 points that relax a cluster (first steps chosen on PET-MAD-S v1.6.0, corrected to them), in the DFT code, 2 runs (97 to 98 atoms): 17 to 23 s each on one H100.", "r²SCAN+rVV10 points that relax a cluster, in the DFT code, 2 runs (98 atoms): 8 to 16 s each on one H100.", "r²SCAN+rVV10 points that relax a cluster (first steps chosen on PET-OMat-S v1.0.0, corrected to them), in the DFT code, 3 runs (97 to 98 atoms): 16 to 31 s each on one H100.", "r²SCAN+rVV10 points that relax a cluster, with the search for lower states (first steps chosen on PET-MAD-S v1.6.0, corrected to them), in the DFT code (98 atoms): 40 s on one H100.", "r²SCAN+rVV10 points that relax a cluster, with the search for lower states, in the DFT code (98 atoms): 76 s on one H100.", "PBEsol points that relax a cluster, with the search for lower states, in the DFT code (98 atoms): 18 s on one H100.", "rev-vdW-DF2 points that relax a cluster, with the search for lower states, in the DFT code (98 atoms): 27 s on one H100.", "HSE06+D3(BJ) single point of a cluster on its slab, with the search for lower states, in the DFT code, 2 runs (97 to 98 atoms): 42 to 70 s each on one H100.", "r²SCAN+rVV10 single points of a cluster lifted off its slab, with the search for lower states, in the DFT code (2 atoms): 10 s on one H100.", "r²SCAN+rVV10 relaxation of a clean slab (96 atoms): 110 s on 16 vCPUs (AMD EPYC).", "test of whether clusters break a slab's bonds, on the learned potential PET-MAD-S v1.6.0 (100 atoms): 85 s on 4 vCPUs (Intel Xeon).", "test of whether clusters break a slab's bonds, on the learned potential PET-OMat-S v1.0.0 (100 atoms): 94 s on 4 vCPUs (Intel Xeon).", "drawing of a cluster's random starts, 14 runs (97 to 102 atoms): 2 to 5 s each on 4 vCPUs (AMD EPYC, Intel Xeon).", "r²SCAN+rVV10 points that relax a cluster, with the search for lower states (first steps chosen on PET-OMat-S v1.0.0, corrected to them), in the DFT code (97 atoms): 21 s on one H100.", "PBEsol relaxation of a clean slab, 2 runs (96 atoms): 14 to 66 s each on 16 vCPUs (AMD EPYC).", "PBEsol points that relax a cluster, with the search for lower states (first steps chosen on PET-OMat-S v1.0.0, corrected to them), in the DFT code (97 atoms): 17 s on one H100.", "rev-vdW-DF2 relaxation of a clean slab, 2 runs (96 atoms): 28 to 109 s each on 16 vCPUs (AMD EPYC).", "rev-vdW-DF2 points that relax a cluster, with the search for lower states (first steps chosen on PET-OMat-S v1.0.0, corrected to them), in the DFT code (97 atoms): 26 s on one H100.", "r²SCAN+rVV10 single point of a clean slab, with the search for lower states, in the DFT code (96 atoms): 92 s on 16 vCPUs (AMD EPYC).", "r²SCAN+rVV10 states of a free atom in the DFT code (1 atoms): 65 s on 8 vCPUs (AMD EPYC).", "r²SCAN+rVV10 relaxation of a bulk metal in the DFT code (2 atoms): 13 s on 8 vCPUs (AMD EPYC).", "r²SCAN+rVV10 single point of a clean slab, for its band edges, in the DFT code (96 atoms): 9 s on one H200.", "PBEsol single point of a clean slab, with the search for lower states, in the DFT code (96 atoms): 52 s on 16 vCPUs (AMD EPYC).", "PBEsol states of a free atom in the DFT code (1 atoms): 8 s on 8 vCPUs (AMD EPYC).", "PBEsol relaxation of a bulk metal in the DFT code (2 atoms): 9 s on 8 vCPUs (AMD EPYC).", "rev-vdW-DF2 single point of a clean slab, with the search for lower states, in the DFT code (96 atoms): 68 s on 16 vCPUs (AMD EPYC).", "rev-vdW-DF2 states of a free atom in the DFT code (1 atoms): 17 s on 8 vCPUs (AMD EPYC).", "rev-vdW-DF2 relaxation of a bulk metal in the DFT code (2 atoms): 11 s on 8 vCPUs (AMD EPYC).", "HSE06+D3(BJ) single point of a clean slab, with the search for lower states, in the DFT code (96 atoms): 44 s on one H200.", "HSE06+D3(BJ) states of a free atom in the DFT code (1 atoms): 50 s on 8 vCPUs (AMD EPYC 9755).", "HSE06+D3(BJ) single point of a clean slab, for its band edges, in the DFT code (96 atoms): 10 s on one H100."]}